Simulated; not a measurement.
{"formula": "LiEuB3S6", "space_group": "Cc", "property": "magnetic ground state among collinear orders", "method": {"name": "r²SCAN", "program": "dft", "known_error": "On compounds whose moments are Eu's in our tests, it told rightly whether a magnet has a net moment or is an antiferromagnet in 40 of 65, gave a net moment to 25 of the 51 antiferromagnets, and gave moments to all 6 that have no magnetic order. Its competing phases and elements may have used any of our builds. Put on one zero, their energies agreed within 0.13 meV per atom in nine of ten, but about one magnetic run in fifty ended in another state."}, "notes": ["The moments are spins alone, and a site's is that within a sphere whose radius is about 0.4 of its atom's shortest bond.", "r²SCAN can make the volume of a compound of divalent Eu 5% too small.", "r²SCAN puts europium's filled 4f states too high, so the real gap may be much wider than r²SCAN's."], "caution": "Some of these results are doubtful; see the notes after them.", "structure": {"cell": {"a": 14.939, "b": 8.684, "c": 7.826, "beta": 116.69}, "sites": [["Li", "4a", 0, 0.1089, 0], ["Eu", "4a", 0.1634, 0.3812, 0.4642], ["B", "4a", 0.2013, 0.0385, 0.8931], ["B", "4a", 0.3257, 0.3228, 0.906], ["B", "4a", 0.4241, 0.0099, 0.0001], ["S", "4a", 0.0322, 0.3958, 0.0433], ["S", "4a", 0.0883, 0.0524, 0.3598], ["S", "4a", 0.203, 0.247, 0.8601], ["S", "4a", 0.3079, 0.0886, 0.4542], ["S", "4a", 0.3216, 0.4794, 0.3413], ["S", "4a", 0.4425, 0.2165, 1.001]], "relaxed_in": "r²SCAN", "starting_structure": "a guess, made by putting other elements into another crystal's structure, and relaxing or resizing it with learned potentials"}, "values": {"magnetic_order": "ferromagnetic", "kind_of_order_is_decided_in_this_method": false, "net_moment_μB_per_formula_unit": 7.0, "magnetisation_T": 0.36, "site_moments_μB": {"Eu": 6.85}, "list_of_orders": [{"order": "parallel spins", "energy_meV_per_magnetic_atom": 0}, {"order": "spins opposed in none of the Eu–Eu pairs at 4.42 Å and all at 7.07 Å", "energy_meV_per_magnetic_atom": 0.4}, {"order": "spins opposed in none of the Eu–Eu pairs at 4.42 Å and half at 7.07 Å", "energy_meV_per_magnetic_atom": 0.4}, {"order": "spins opposed in half of the Eu–Eu pairs at 4.42 Å and half at 7.07 Å", "energy_meV_per_magnetic_atom": 1.0}, {"order": "spins opposed in all of the Eu–Eu pairs at 4.42 Å and half at 7.07 Å", "energy_meV_per_magnetic_atom": 1.8}]}, "ground_state": {"method": "r²SCAN", "program": "dft", "energy_above_hull_meV_per_atom": 0}, "notes_on_the_results": {"notes": ["By their coarse meshes of k-points, the list's energies can be several meV off.", "The magnetic order is undecided, since the lowest states are too close to rank with confidence. One of them has opposed spins and no net moment, and the values are for another.", "This is the lowest state found from nine collinear starts. The list's distances and energies, per Eu, are from rougher runs with fewer k-points, on the structure relaxed from parallel spins. With the full k-points, and relaxed only where that promised a gain, the best other state lies 0.4 meV per Eu higher. In the rougher runs, an opposed order at +1.8 meV per Eu has a gap in r²SCAN that is 0.05 eV wider than parallel spins'. The list leaves out further states, from +1.1 up."]}}